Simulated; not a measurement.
{"material": "LiPt7", "structure_type": "space group Fm-3m", "space_group": "Fm-3m (225)", "method": "Plane-wave PAW DFT, on a perfect, fully ordered crystal. r²SCAN, PBEsol and RPBE each relaxed it at 0 K within its space group, and searched its primitive cell for a lower electronic or magnetic state. Each keeps its own lattice. The main method is r²SCAN, whose lattice and moments any further method takes, with no such search. Spin–orbit coupling is left out unless it's named. The values are thermal means at 295 K over the interpolated bands' Fermi surface, of both spins. ρλ is the resistivity times the mean free path if every state has the same path, and at equal specularity and reflection a lower one usually means that walls and grain boundaries cost less. Its mean is that of the mean conductivity. The ballistic conductance is per area of the named plane. Sheets are counted in the double-zone scheme where the space group sticks bands together. A separate HSE06 run did search for a lower state, and the doubts give its result. These values have no lab check of their own.", "conventional_cell_by_method": {"r²SCAN": {"a_A": 7.7973}, "PBEsol": {"a_A": 7.7536}, "RPBE": {"a_A": 7.9043}}, "primitive_cell_in_r²SCAN": {"vectors_A": [[0.0, 3.8987, 3.8987], [3.8987, 0.0, 3.8987], [3.8987, 3.8987, 0.0]], "fractional_sites": [["Li", 0.0, 0.0, 0.0], ["Pt", 0.5, 0.5, 0.5], ["Pt", 0.5, 0.0, 0.0], ["Pt", 0.0, 0.5, 0.5], ["Pt", 0.0, 0.5, 0.0], ["Pt", 0.5, 0.0, 0.5], ["Pt", 0.0, 0.0, 0.5], ["Pt", 0.5, 0.5, 0.0]]}, "doubts": ["Some of these results are doubtful; see the notes after them."], "by_method": {"r²SCAN": {"rho_lambda_1e-16_ohm_m2": 5.4, "ballistic_conductance_1e15_S_m2": {"(001)": 1.39, "(110)": 1.39, "(111)": 1.31, "mean over all planes": 1.39}, "area_of_both_spins_per_A2": 56.7, "mean_speed_1e5_m_s": 5.38, "states_per_eV_and_atom": 1.16}, "PBEsol": {"rho_lambda_1e-16_ohm_m2": 5.21, "ballistic_conductance_1e15_S_m2": {"(001)": 1.44, "(110)": 1.44, "(111)": 1.36, "mean over all planes": 1.44}, "area_of_both_spins_per_A2": 58.7, "mean_speed_1e5_m_s": 5.28, "states_per_eV_and_atom": 1.17}, "RPBE": {"rho_lambda_1e-16_ohm_m2": 5.47, "ballistic_conductance_1e15_S_m2": {"(001)": 1.37, "(110)": 1.37, "(111)": 1.29, "mean over all planes": 1.37}, "area_of_both_spins_per_A2": 55.9, "mean_speed_1e5_m_s": 4.86, "states_per_eV_and_atom": 1.31}, "r²SCAN with spin–orbit coupling": {"rho_lambda_1e-16_ohm_m2": 6.28, "ballistic_conductance_1e15_S_m2": {"(001)": 1.18, "(110)": 1.2, "(111)": 1.15, "mean over all planes": 1.19}, "area_of_both_spins_per_A2": 48.6, "mean_speed_1e5_m_s": 4.56, "states_per_eV_and_atom": 1.12}, "LAK": {"rho_lambda_1e-16_ohm_m2": 5.47, "ballistic_conductance_1e15_S_m2": {"(001)": 1.37, "(110)": 1.37, "(111)": 1.29, "mean over all planes": 1.37}, "area_of_both_spins_per_A2": 55.9, "mean_speed_1e5_m_s": 5.43, "states_per_eV_and_atom": 1.16}, "TASK": {"rho_lambda_1e-16_ohm_m2": 5.39, "ballistic_conductance_1e15_S_m2": {"(001)": 1.39, "(110)": 1.39, "(111)": 1.31, "mean over all planes": 1.39}, "area_of_both_spins_per_A2": 56.8, "mean_speed_1e5_m_s": 5.57, "states_per_eV_and_atom": 1.13}, "HSE06": {"rho_lambda_1e-16_ohm_m2": 6.05, "ballistic_conductance_1e15_S_m2": {"(001)": 1.24, "(110)": 1.24, "(111)": 1.17, "mean over all planes": 1.24}, "area_of_both_spins_per_A2": 50.5, "mean_speed_1e5_m_s": 6.46, "states_per_eV_and_atom": 0.924}}, "mean_rho_lambda": {"range_across_methods_as_percent_of_their_mean": 19.0, "over_copper's_in_the_same_functional": {"r²SCAN": 0.821, "PBEsol": 0.799, "RPBE": 0.791, "r²SCAN with spin–orbit coupling": 0.954, "LAK": 0.83, "TASK": 0.819, "HSE06": 0.919}}, "sheets_in_r²SCAN_at_0_K_with_at_least_1_percent_of_the_area": [{"copies": 1, "form": "open", "percent_of_the_area": 27.0, "mean_speed_1e5_m_s": 6.55}, {"copies": 1, "form": "open", "percent_of_the_area": 22.0, "mean_speed_1e5_m_s": 5.48}, {"copies": 1, "form": "open", "percent_of_the_area": 16.0, "mean_speed_1e5_m_s": 3.86}, {"copies": 1, "form": "open", "percent_of_the_area": 14.0, "mean_speed_1e5_m_s": 5.44}, {"copies": 1, "form": "open", "percent_of_the_area": 14.0, "mean_speed_1e5_m_s": 4.59}, {"copies": 1, "form": "closed, around holes", "percent_of_the_area": 2.6, "mean_speed_1e5_m_s": 3.69}, {"copies": 1, "form": "closed, around holes", "percent_of_the_area": 1.9, "mean_speed_1e5_m_s": 3.96}, {"copies": 1, "form": "closed, around holes", "percent_of_the_area": 1.3, "mean_speed_1e5_m_s": 5.74}, {"copies": 1, "form": "closed, around holes", "percent_of_the_area": 1.0, "mean_speed_1e5_m_s": 5.32}], "percent_of_the_projected_states_within_0.1_eV_of_the_Fermi_level_in_r²SCAN": {"Li s": 1, "Pt s": 3, "Pt p": 1, "Pt d": 95}, "notes_on_the_results": {"doubts": ["In HSE06 the program warned of a possible lower state, with a gap or unpaired spins, though true metals can get that warning too. A search of the primitive cell found one 1.4 meV an atom lower, with moments of up to 0.14 µB. All other HSE06 values here are of the higher state. In HSE06 the lower one's mean ρλ is 6.26e-16 Ω m², or 1.04 times the higher one's. Hybrids tend to overstate metals' magnetism, and no finer mesh was tried, so the real crystal may have no such state."]}, "run_times": ["r²SCAN relaxation of the crystal, with a search for lower electronic states, in the DFT code (8 atoms): 91 s on 32 vCPUs (AMD EPYC 9755).", "PBEsol relaxation of the crystal, with a search for lower electronic states, in the DFT code (8 atoms): 38 s on 32 vCPUs (AMD EPYC 9755).", "RPBE relaxation of the crystal, with a search for lower electronic states, in the DFT code (8 atoms): 41 s on 32 vCPUs (AMD EPYC 9755).", "r²SCAN Fermi surface, in the DFT code (8 atoms): 25 s on 16 vCPUs (Intel Xeon 6975P-C).", "PBEsol Fermi surface, in the DFT code (8 atoms): 5 s on 16 vCPUs (AMD EPYC 9R45).", "RPBE Fermi surface, in the DFT code (8 atoms): 13 s on 16 vCPUs (AMD EPYC).", "r²SCAN with spin–orbit coupling Fermi surface, in the DFT code (8 atoms): 31 s on 16 vCPUs (AMD EPYC).", "LAK Fermi surface, in the DFT code (8 atoms): 14 s on 16 vCPUs (Intel Xeon 6975P-C).", "TASK Fermi surface, in the DFT code (8 atoms): 15 s on 16 vCPUs (Intel Xeon).", "HSE06 Fermi surface, in the DFT code (8 atoms): 32 s on 16 vCPUs (Intel Xeon 6975P-C).", "HSE06 Fermi surface after a search for lower electronic states, in the DFT code (8 atoms): 455 s on 16 vCPUs (Intel Xeon 6975P-C)."]}